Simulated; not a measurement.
{"series": "Single impacts of Ar at 50 eV on monoclinic HfO₂(-111), at 75° from the normal, aimed at point 2 of an evenly scattered sequence", "what_changes": "the surface's ending or coverage, and with it the atoms at the aim", "about": "These values are gathered from the members' own records, and the series may have further members that aren't given here. A pair of members is compared in the methods that have both. The methods disagree on it if two put it in opposite orders, each by more than any stated margin, and it's otherwise too close to tell if one is within that margin. Signs are counted likewise. A percentage is null where the mean size is within the margin. Agreement between methods doesn't show that they're right.", "quantities": [{"quantity": "the share of its energy that the projectile takes away, in %", "methods_and_checks": ["Each value is from one trajectory of a neutral atom into a slab at rest, by Born–Oppenheimer dynamics in VASP in the functional that is named. It hasn't been checked against measurements. The periodic cells are small, which can change what leaves and the damage. Such cells were tested against much larger ones with Ar, on a learned potential. Where either cell lost an atom off its top, both lost as many in about 70%. The counts of broken bonds differed by 28% of their mean. Bonds are judged by distance."], "members": [{"member": "bare monoclinic HfO₂(-111)", "note": "In r²SCAN: The Ar is reflected, and keeps 47.40 eV (94.8% of its energy). Nothing else leaves within 197 fs. No bond is left broken or new. Its own record lists a doubt.", "r²SCAN": 94.8}, {"member": "fluorinated monoclinic HfO₂(-111), with 18.3 F per nm²", "note": "In r²SCAN: The Ar is reflected, and keeps 29.72 eV (59.4% of its energy). Nothing else leaves within 406 fs. Once relaxed, atoms of the slab that have moved by over 1 Å: 1 F (it began 1.2 Å above the host's top). The furthest move is 2.99 Å. Bonds between its remaining atoms that are broken: 1 Hf–F. New ones: 2 Hf–F and 1 Hf–O (2.10 to 2.87 Å).", "r²SCAN": 59.4}]}, {"quantity": "the projectile's greatest depth beneath the top layer of Hf atoms, in Å", "methods_and_checks": ["Each value is from one trajectory of a neutral atom into a slab at rest, by Born–Oppenheimer dynamics in VASP in the functional that is named. It hasn't been checked against measurements. That layer's height is the one above which the slab at rest has about one such atom per 30 Å²."], "members": [{"member": "bare monoclinic HfO₂(-111)", "note": "Its highest Hf, which is bonded to 6 O, lies 0.3 Å above that layer, and its highest atom of any kind 1.2 Å. Its own record lists a doubt.", "r²SCAN": -2.09}, {"member": "fluorinated monoclinic HfO₂(-111), with 18.3 F per nm²", "note": "Its highest Hf, which is bonded to 3 O and 5 F, lies 0.3 Å above that layer, and its highest atom of any kind 2.1 Å.", "r²SCAN": -3.12}]}, {"quantity": "the greatest kinetic energy of any of the slab's atoms, in eV", "methods_and_checks": ["Each value is from one trajectory of a neutral atom into a slab at rest, by Born–Oppenheimer dynamics in VASP in the functional that is named. It hasn't been checked against measurements."], "members": [{"member": "bare monoclinic HfO₂(-111)", "note": "Its own record lists a doubt.", "r²SCAN": 0.7}, {"member": "fluorinated monoclinic HfO₂(-111), with 18.3 F per nm²", "r²SCAN": 16.18}]}, {"quantity": "the potential energy at the step with the greatest force on the projectile, in eV", "methods_and_checks": ["Single points in VASP on structures from one r²SCAN trajectory for each member, counted from the slab at rest and the projectile far away. All the methods share those structures, and what an impact leaves is partly chance, so their agreement doesn't make a jump between members a trend. No such energy has been checked against a measurement."], "members": [{"member": "bare monoclinic HfO₂(-111)", "note": "Its own record lists a doubt.", "r²SCAN": 5.82, "r²SCAN+rVV10": 5.65, "PBEsol": 5.46, "RPBE": 6.53, "HSE06": 5.9}, {"member": "fluorinated monoclinic HfO₂(-111), with 18.3 F per nm²", "r²SCAN": 10.91, "r²SCAN+rVV10": 10.78, "PBEsol": 10.32, "RPBE": 11.23}], "agreement": {"margin": 0.2, "all methods": {"on_each_member's_sign": {"agree": 2, "disagree": 0}, "on_each_pair's_order": {"agree": 1, "disagree": 0}}, "r²SCAN+rVV10 against r²SCAN": {"on_each_member's_sign": {"agree": 2, "disagree": 0}, "on_each_pair's_order": {"agree": 1, "disagree": 0}, "mean_difference": -0.15, "mean_absolute_difference_as_percent_of_the_mean_size": 1.8, "mean_absolute_difference_in_changes_between_members_as_percent_of_their_mean_size": 0.8}, "PBEsol against r²SCAN": {"on_each_member's_sign": {"agree": 2, "disagree": 0}, "on_each_pair's_order": {"agree": 1, "disagree": 0}, "mean_difference": -0.475, "mean_absolute_difference_as_percent_of_the_mean_size": 5.7, "mean_absolute_difference_in_changes_between_members_as_percent_of_their_mean_size": 4.5}, "RPBE against r²SCAN": {"on_each_member's_sign": {"agree": 2, "disagree": 0}, "on_each_pair's_order": {"agree": 1, "disagree": 0}, "mean_difference": 0.515, "mean_absolute_difference_as_percent_of_the_mean_size": 6.2, "mean_absolute_difference_in_changes_between_members_as_percent_of_their_mean_size": 7.7}}}]}